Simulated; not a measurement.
{"formula": "AuCr2S4", "space_group": "Fd-3m", "property": "Bader charges", "method": {"name": "r²SCAN, with Bader's analysis of the density", "program": "our DFT code", "known_error": "In our tests on over 100 crystals, our DFT code's and VASP's mean charges of an element differed by 0.01 e in the median, and by about 0.3 e at most, in perchlorates, where our DFT code's match a calculation with all the electrons."}, "notes": ["A Bader charge is not an oxidation state: in a salt it's usually smaller, and in an alloy it also counts how the atoms share the space.", "Our own script averages the atoms' charges, and gives any maximum of the density on a bond between two like atoms of a non-metal or metalloid to those atoms.", "Electrons between the atoms, as in an electride, count as an atom's unless the density has a maximum there.", "The values leave out spin–orbit coupling.", "The remaining notes are on the crystal's structure and ground state.", "Without a U, r²SCAN can turn an insulating sulfide or selenide with moments into a metal, as r²SCAN did GaV₄S₈ in our tests, though most such metals had no gap in HSE06 either.", "r²SCAN can give a metal moments that are too large, or that the real one lacks, and can choose the wrong order."], "values": {"mean_charges_e": {"Au": 0.31, "Cr": 1.39, "S": -0.77}, "mean_basin_volumes_Å3": {"Au": 23.2, "Cr": 9.7, "S": 21.5}}, "structure": {"origin_choice": 2, "cell": {"a": 10.095}, "sites": [["Au", "8a", 0.125, 0.125, 0.125], ["Cr", "16d", 0.5, 0.5, 0.5], ["S", "32e", 0.2633, 0.2633, 0.2633]], "relaxed_in": "r²SCAN", "starting_structure": "a guess, made by putting other elements into another crystal's structure, and relaxing or resizing it with learned potentials"}, "ground_state": {"method": "r²SCAN", "program": "our DFT code", "energy_above_hull_meV_per_atom": 58, "magnetic_order": "ferromagnetic"}, "run_times": {"this_property": ["Our DFT code, r²SCAN single point with Bader charges (14 atoms, 7×7×7 k-mesh, spin-polarised): 45 s on 4 vCPUs (AMD EPYC)."]}}